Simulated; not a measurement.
{"material": "R-3m YOF(0001) on P6₃mc ZnS(0001)A", "family": "junctions of semiconductors and insulators", "design": {"substrate": "ZnS P6_3mc", "film": "YOF", "fit": 1}, "method": "One abrupt interface between two stoichiometric slabs in vacuum, at 0 K, with the film strained to the substrate. Indices are on the axes of each space group's standard setting. Each crystal was relaxed beforehand in r²SCAN+rVV10 in VASP. The learned potential PET-MAD ranked its faces and endings, and with D3 chose the arrangement, and but for magnetic metals and some other magnets set the film's thinning and inner displacements and each slab's far face, which DFT holds as they are. r²SCAN+rVV10 in our DFT code (PAW, 480 eV, dipole correction) relaxed up to 6 Å on each side of the interface, and the same atoms of each slab alone, for up to three pairs of endings. The values are those of the pair with the highest work of separation less the cost of its two cuts, which is the potential's. A further search with PET-MAD and D3 then tried ZnS(0001)A with a further neutral ending. Its best pair of endings was relaxed in the same way, with its next if that was within 0.5 J/m², unless the potential put them over 1.5 J/m² behind the first search's best. They're ranked against single points of the first search's leading pair on that build, whose relaxed bare film they use where they share it. In that ranking the cuts' costs are from the bare slabs' DFT energies. Any lead of under 0.4 J/m² then counts as a tie, as does one against a further pair that rests on the cost of a slab whose two faces are unlike. Band edges are those of the unstrained bulk crystals in HSE06, plus any spin–orbit shift, lined up by the atoms' potentials in each slab's middle, and followed to the interface along any field there. The spin–orbit shifts of ZnS and YOF are from r²SCAN in VASP.", "check_against_measurements": {"summary": "The valence offsets were compared with published measurements on 103 pairs, whatever face was measured, and the conduction offsets on 40, many of them derived from measured gaps. They were 0.91 and 0.93 eV off (root mean square). Half of the valence offsets were within 0.38 eV, but 19 missed by over 1 eV, and the worst by 3.9 eV. Sorted afterwards, those with a face that is said to be made neutral by a partly filled plane, or with a warning of a field, did no better than predicting no change, and those with a gap of over 6 eV were about 1.2 eV off. The work and the dipole are unchecked. About a fifth of the library was added after this comparison: most of its magnets, ordered alloys and semimetals, every crystal of over 24 atoms, and those with Pr, Nd or a noble gas.", "properties": {"valence offset": {"bar": "missed, with a mean error in a change of 0.92 eV, against a bar of 0.35 and 1.76 for predicting no change", "least_change_taken_as_resolved": "0.95 eV"}, "conduction offset": {"bar": "missed, with a mean error in a change of 0.70 eV, against a bar of 0.35 and 1.42 for predicting no change", "least_change_taken_as_resolved": "0.95 eV"}}}, "warnings": ["Nothing tests how far the two crystals would react in time, or whether this interface could be grown. Other faces, endings or oxygen contents can give very different values."], "caution": "Some of these results are doubtful; see the notes after them.", "substrate": {"formula": "ZnS", "space_group": "P6_3mc", "lattice_lengths_A": [3.796, 3.796, 12.425], "face": "(0001)A", "cells_in_the_ending": 4, "outer_planes_before_relaxing": "Zn₃, S₄ at 0.8 Å", "on_the_relaxed_bare_face": "each element's outermost atom lies at a depth of 0.0 Å for Zn and 0.1 Å for S", "hse06_gap_eV": 3.44, "r2scan_rvv10_gap_without_spin_orbit_coupling_eV": 2.74, "spin_orbit_coupling_included": true, "bare_ionisation_energy_eV": 6.15, "bare_electron_affinity_eV": 2.71}, "film": {"formula": "YOF", "space_group": "R-3m", "lattice_lengths_A": [3.786, 3.786, 18.832], "face": "(0001)", "cells_in_the_ending": 1, "outer_planes_before_relaxing": "F, Y at 1.0 Å, O at 1.6 Å", "on_the_relaxed_bare_face": "each element's outermost atom lies at a depth of 0.0 Å for F, 1.1 Å for Y and 1.6 Å for O", "note": "The lattice lengths are the unstrained crystal's, and the bare levels the strained film's.", "hse06_gap_eV": 6.66, "r2scan_rvv10_gap_without_spin_orbit_coupling_eV": 5.46, "spin_orbit_coupling_included": true, "bare_ionisation_energy_eV": 7.5, "bare_electron_affinity_eV": 0.84}, "fit": "4 cells of YOF(0001) on 4 of ZnS(0001)A, with [2-1-10] along [11-20], in 49.9 Å² and 136 atoms; the film is strained by +0.3% and +0.3% in the plane and −0.2% along its normal", "values": {"valence_offset_eV": -1.78, "conduction_offset_eV": 1.44, "work_of_separation_J_per_m2": 0.69, "shortest_distance_across_A": 2.16, "interface_dipole_eV": -0.43, "alignment": "straddling (type I), with the lower conduction edge in ZnS and the higher valence edge in ZnS"}, "standard_errors": {}, "definitions": {"valence_offset_eV": "The film's valence edge less the substrate's.", "conduction_offset_eV": "The film's conduction edge less the substrate's.", "work_of_separation_J_per_m2": "The energy to part the interface into two relaxed slabs, with the film still strained.", "shortest_distance_across_A": "The shortest distance between an atom of the substrate and one of the film.", "interface_dipole_eV": "How far joining raises the film's levels against the substrate's, from where a common vacuum level puts them."}, "search": ["the learned potential PET-MAD, with D3's dispersion, relaxed 32 placings of 2 pairs of endings in its first search and 32 more in its further one, and has a work of separation of 0.77 J/m² for the reported placing", "ZnS(0001)A is made neutral by a partly filled outer plane, and ends, before relaxing and in 4 cells of its face, in Zn₃, S₄ at 0.8 Å", "YOF ends, before relaxing and in one cell of its face, in F, Y at 1.0 Å, O at 1.6 Å", "this ZnS is the 4H polytype, with four planes of anions to a repeat"], "other_endings": ["in the same functional, on the earlier build, with ZnS ending in S, Zn₄ at 2.3 Å, which ranks 0.53 J/m² behind: valence offset −0.69 eV, conduction offset +2.52 eV, dipole −0.09 eV and work of separation 0.28 J/m², with a bare ionisation energy of 6.93 eV for ZnS and Y–S nearest across (its joined cell's furthest atom, of S, moved 2.35 Å; less sure, for a rearranged joined cell and a rearranged bare slab)", "in the same functional, on the earlier build, with ZnS ending in S, Zn₄ at 2.3 Å, in a second arrangement of those planes, which ranks 0.59 J/m² behind: valence offset −0.41 eV, conduction offset +2.81 eV, dipole +0.16 eV and work of separation 0.27 J/m², with a bare ionisation energy of 6.96 eV for ZnS and Y–S nearest across (its joined cell's furthest atom, of S, moved 2.33 Å; less sure, for a rearranged joined cell and a rearranged bare slab)"], "bonding": "shortest distance across 2.16 Å (F–Zn, the film's atom first); contacts within 1.17 times their covalent radii and 0.7 Å of both atoms' shortest: Y–S 6.0 per nm² at 3.38 Å", "structure": {"cell_A": [[7.592, 0.0, 0.0], [-3.796, 6.575, 0.0], [0.0, 0.0, 56.0]], "symbols": "Zn S S S S Zn Zn Zn Zn S S S S Zn Zn Zn Zn S S S S Zn Zn Zn Zn S S S S Zn Zn Zn Zn S S S S Zn Zn Zn Zn S S S S Zn Zn Zn Zn S S S S Zn Zn Zn Zn S S S S Zn Zn Zn F Y O O Y F F Y O O Y F F Y O O Y F F Y O O Y F F Y O O Y F F Y O O Y F F Y O O Y F F Y O O Y F F Y O O Y F F Y O O Y F F Y O O Y F F Y O O Y F", "substrate_atoms": 64, "positions_from_the_learned_potential_A": [[0.0, 2.19, 6.65], [-0.0, 0.12, 7.7], [-1.8, 3.23, 7.7], [3.79, 0.01, 7.41], [1.79, 3.24, 7.69], [1.79, 5.55, 8.31], [3.79, 2.08, 8.31], [-1.8, 5.54, 8.31], [-0.01, 2.2, 9.02], [1.89, 5.49, 10.73], [3.8, 2.19, 10.73], [-1.89, 5.48, 10.72], [0.0, 2.2, 11.19], [3.8, 6.48, 11.61], [5.61, 3.34, 11.61], [3.8, 0.0, 11.58], [1.98, 3.34, 11.61], [0.0, 0.0, 13.93], [-1.9, 3.29, 13.93], [0.0, 6.57, 13.93], [1.9, 3.29, 13.93], [5.69, 1.1, 14.71], [3.8, 4.38, 14.71], [1.9, 1.1, 14.71], [0.0, 4.38, 14.71], [5.69, 1.1, 17.04], [3.8, 4.38, 17.04], [1.9, 1.1, 17.04], [0.0, 4.38, 17.04], [0.0, 0.0, 17.82], [-1.9, 3.29, 17.82], [0.0, 6.57, 17.82], [1.9, 3.29, 17.82], [0.0, 0.0, 20.14], [-1.9, 3.29, 20.14], [0.0, 6.57, 20.14], [1.9, 3.29, 20.14], [1.9, 5.48, 20.92], [3.8, 2.19, 20.92], [-1.9, 5.48, 20.92], [0.0, 2.19, 20.92], [1.9, 5.48, 23.25], [3.8, 2.19, 23.25], [-1.9, 5.48, 23.25], [0.0, 2.19, 23.25], [0.0, 0.0, 24.03], [-1.9, 3.29, 24.03], [0.0, 6.57, 24.03], [1.9, 3.29, 24.03], [3.79, 6.57, 26.32], [5.68, 3.27, 26.35], [3.79, 0.01, 26.35], [1.91, 3.27, 26.35], [5.72, 1.07, 27.18], [3.79, 4.41, 27.18], [1.87, 1.07, 27.18], [-0.0, 4.38, 27.07], [5.84, 1.0, 29.49], [3.8, 4.55, 29.49], [1.75, 1.01, 29.48], [0.0, 4.38, 29.42], [5.59, 3.22, 29.72], [3.79, 0.11, 29.72], [2.0, 3.22, 29.72], [-0.0, 4.38, 49.35], [0.0, 6.56, 48.3], [-1.9, 5.47, 47.73], [-0.0, 6.57, 46.04], [3.8, 2.18, 45.49], [-0.0, 4.37, 44.43], [1.9, 5.47, 43.07], [-0.0, 4.37, 42.03], [-0.0, 6.56, 41.48], [-0.0, 4.37, 39.76], [-0.0, 6.56, 39.21], [-1.9, 5.47, 38.17], [0.0, 6.57, 36.76], [3.8, 2.18, 35.72], [0.0, 4.37, 35.21], [1.87, 5.46, 33.49], [0.0, 4.37, 32.97], [0.0, 6.55, 31.86], [5.69, 1.09, 49.35], [5.69, 3.28, 48.3], [3.8, 2.18, 47.73], [5.69, 3.28, 46.04], [-1.9, 5.47, 45.49], [5.69, 1.09, 44.43], [-0.0, 2.18, 43.07], [5.69, 1.09, 42.03], [5.69, 3.28, 41.48], [5.69, 1.09, 39.76], [5.69, 3.28, 39.21], [3.8, 2.18, 38.17], [5.69, 3.27, 36.76], [-1.9, 5.47, 35.76], [5.7, 1.08, 35.17], [0.0, 2.21, 33.49], [5.72, 1.07, 32.93], [-1.88, 3.29, 31.86], [3.79, 4.38, 49.35], [3.8, 6.56, 48.3], [1.9, 5.47, 47.73], [3.8, 6.57, 46.04], [-0.0, 2.18, 45.49], [3.8, 4.37, 44.43], [-1.9, 5.47, 43.07], [3.8, 4.37, 42.03], [3.8, 6.56, 41.48], [3.8, 4.37, 39.76], [3.8, 6.56, 39.21], [1.9, 5.47, 38.17], [3.8, 6.56, 36.77], [0.0, 2.18, 35.76], [3.8, 4.38, 35.17], [-1.87, 5.45, 33.49], [3.8, 4.4, 32.93], [3.8, 6.57, 32.03], [1.9, 1.09, 49.35], [1.9, 3.28, 48.3], [0.0, 2.18, 47.73], [1.9, 3.28, 46.04], [1.9, 5.47, 45.49], [1.9, 1.09, 44.43], [3.8, 2.18, 43.07], [1.9, 1.09, 42.03], [1.9, 3.28, 41.48], [1.9, 1.09, 39.76], [1.9, 3.28, 39.21], [-0.0, 2.18, 38.17], [1.91, 3.27, 36.77], [1.9, 5.47, 35.76], [1.89, 1.08, 35.17], [3.8, 2.18, 33.45], [1.87, 1.07, 32.93], [1.89, 3.29, 31.86]], "relaxed_positions_A": [[0.0, 2.19, 6.65], [-0.0, 0.12, 7.7], [-1.8, 3.23, 7.7], [3.79, 0.01, 7.41], [1.79, 3.24, 7.69], [1.79, 5.55, 8.31], [3.79, 2.08, 8.31], [-1.8, 5.54, 8.31], [-0.01, 2.2, 9.02], [1.89, 5.49, 10.73], [3.8, 2.19, 10.73], [-1.89, 5.48, 10.72], [0.0, 2.2, 11.19], [3.8, 6.48, 11.61], [5.61, 3.34, 11.61], [3.8, 0.0, 11.58], [1.98, 3.34, 11.61], [0.0, 0.0, 13.93], [-1.9, 3.29, 13.93], [0.0, 6.57, 13.93], [1.9, 3.29, 13.93], [5.69, 1.1, 14.71], [3.8, 4.38, 14.71], [1.9, 1.1, 14.71], [0.0, 4.38, 14.71], [5.69, 1.1, 17.04], [3.8, 4.38, 17.04], [1.9, 1.1, 17.04], [0.0, 4.38, 17.04], [0.0, 0.0, 17.82], [-1.9, 3.29, 17.82], [0.0, 6.57, 17.82], [1.9, 3.29, 17.82], [0.0, 0.0, 20.14], [-1.9, 3.29, 20.14], [0.0, 6.57, 20.14], [1.9, 3.29, 20.14], [1.9, 5.48, 20.92], [3.8, 2.19, 20.92], [-1.9, 5.48, 20.92], [0.0, 2.19, 20.92], [1.9, 5.48, 23.25], [3.8, 2.19, 23.25], [-1.9, 5.48, 23.25], [0.0, 2.19, 23.25], [0.0, 0.0, 24.03], [-1.9, 3.29, 24.03], [0.0, 6.57, 24.03], [1.9, 3.29, 24.03], [3.8, 6.57, 26.33], [5.68, 3.28, 26.37], [3.8, 0.02, 26.37], [1.91, 3.28, 26.37], [5.73, 1.08, 27.18], [3.8, 4.42, 27.18], [1.87, 1.08, 27.18], [0.0, 4.38, 27.07], [5.84, 1.01, 29.51], [3.8, 4.55, 29.51], [1.75, 1.01, 29.51], [0.0, 4.38, 29.44], [5.59, 3.22, 29.71], [3.8, 0.12, 29.71], [2.0, 3.22, 29.71], [-0.0, 4.38, 49.3], [0.0, 6.57, 48.24], [-1.9, 5.47, 47.68], [0.0, 6.57, 45.99], [3.8, 2.19, 45.43], [0.0, 4.38, 44.38], [1.9, 5.47, 43.02], [0.0, 4.38, 41.98], [0.0, 6.57, 41.43], [0.0, 4.38, 39.71], [0.0, 6.57, 39.16], [-1.9, 5.47, 38.11], [0.0, 6.58, 36.75], [3.8, 2.19, 35.68], [0.0, 4.38, 35.18], [1.87, 5.46, 33.47], [0.0, 4.38, 32.93], [0.0, 6.56, 31.87], [5.69, 1.09, 49.3], [5.69, 3.28, 48.24], [3.8, 2.19, 47.68], [5.69, 3.28, 45.99], [-1.9, 5.47, 45.43], [5.69, 1.09, 44.38], [0.0, 2.19, 43.02], [5.69, 1.09, 41.98], [5.69, 3.28, 41.43], [5.69, 1.09, 39.71], [5.69, 3.28, 39.16], [3.8, 2.19, 38.11], [5.69, 3.28, 36.75], [-1.9, 5.47, 35.71], [5.7, 1.09, 35.14], [0.0, 2.22, 33.47], [5.72, 1.08, 32.89], [-1.89, 3.29, 31.87], [3.79, 4.38, 49.3], [3.8, 6.57, 48.24], [1.9, 5.47, 47.68], [3.8, 6.57, 45.99], [-0.0, 2.19, 45.43], [3.8, 4.38, 44.38], [-1.9, 5.47, 43.02], [3.8, 4.38, 41.98], [3.8, 6.57, 41.43], [3.8, 4.38, 39.71], [3.8, 6.57, 39.16], [1.9, 5.47, 38.11], [3.8, 6.57, 36.76], [0.0, 2.19, 35.71], [3.8, 4.39, 35.14], [-1.87, 5.46, 33.47], [3.8, 4.41, 32.89], [3.8, 6.57, 32.05], [1.9, 1.09, 49.3], [1.9, 3.28, 48.24], [0.0, 2.19, 47.68], [1.9, 3.28, 45.99], [1.9, 5.47, 45.43], [1.9, 1.09, 44.38], [3.8, 2.19, 43.02], [1.9, 1.09, 41.98], [1.9, 3.28, 41.43], [1.9, 1.09, 39.71], [1.9, 3.28, 39.16], [0.0, 2.19, 38.11], [1.91, 3.28, 36.75], [1.9, 5.47, 35.71], [1.89, 1.09, 35.14], [3.8, 2.19, 33.44], [1.87, 1.08, 32.89], [1.89, 3.29, 31.87]], "largest_force_eV_per_A": 0.077}, "notes_on_the_results": {"known_limit": "The library's P6₃mc ZnS is the 4H polytype, and not wurtzite, which has the same space group. Our DFT code often warns that a k-mesh, which is shifted off Γ, lacks the crystal's symmetry. For 107 bulk crystals with that warning, the HSE06 gaps were within 0.1 eV of VASP's. Its effect on the slabs is untested.", "warnings": ["ZnS's bare levels, and so the dipole, are those of its partly filled plane, and may be far from a real surface's. So may the line-up, where the crystals hardly bond.", "The comparison with measurements was made on an earlier build than this pair's runs, and wasn't repeated on theirs."]}, "run_times": ["structure search with the learned potential PET-MAD and D3 (136 atoms): 421 s on 16 vCPUs (AMD EPYC).", "r²SCAN+rVV10 potentials and edges of a bulk crystal in our DFT code, 2 runs (6 to 8 atoms): 7 to 11 s each on 16 vCPUs (AMD EPYC).", "HSE06 band edges of a bulk crystal in our DFT code, 2 runs (6 to 8 atoms): 9 to 20 s each on 16 vCPUs (AMD EPYC, Intel Xeon).", "r²SCAN+rVV10 relaxation of a slab in our DFT code, 5 runs (64 to 136 atoms): 52 to 520 s each on 16 vCPUs (AMD EPYC, Intel Xeon).", "r²SCAN+rVV10 single point of a slab in our DFT code, 5 runs (64 to 136 atoms): 27 to 223 s each on 16 vCPUs (AMD EPYC, Intel Xeon).", "structure search with the learned potential PET-MAD and D3 (136 atoms): 198 s on 16 vCPUs (Intel Xeon).", "r²SCAN+rVV10 single point of a slab in our DFT code, 3 runs (64 to 136 atoms): 71 to 142 s each on 16 vCPUs (AMD EPYC, Intel Xeon).", "r²SCAN+rVV10 single point of a slab in our DFT code, 2 runs (64 to 72 atoms): 31 to 100 s each on 8 vCPUs (AMD EPYC, Intel Xeon).", "potentials and band edges of a bulk crystal in our DFT code, in r²SCAN+rVV10, 2 runs (6 to 8 atoms): 8 to 14 s each on 16 vCPUs (Intel Xeon).", "r²SCAN+rVV10 relaxation of a slab in our DFT code (136 atoms): 274 s on 32 vCPUs (AMD EPYC).", "r²SCAN+rVV10 relaxation of a slab in our DFT code (64 atoms): 47 s on 16 vCPUs (Intel Xeon).", "energies of bare slabs, with their faces cut and relaxed, in the learned potential PET-MAD with D3 (64 atoms): 68 s on 4 vCPUs (AMD EPYC).", "HSE06 band edges of ZnS, at listed points and over the zone, in our DFT code (8 atoms): 13 s on 16 vCPUs (AMD EPYC).", "HSE06 band edges of YOF, at listed points and over the zone, in our DFT code (6 atoms): 13 s on 16 vCPUs (AMD EPYC)."]}